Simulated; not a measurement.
{"formula": "Y3Au2Al3", "space_group": "P-62m", "property": "plasma frequency and Fermi velocity", "method": {"name": "r²SCAN", "program": "The DFT code and BoltzTraP2 26.3.1", "known_error": "In our tests on 28 metals, its plasma frequencies missed the measured ones by 13% in the median and were mostly too high, most of all in the magnets Fe and FeSn, at 1.7 and 2.6 times the measured."}, "notes": ["BoltzTraP2 interpolated the bands from 629 irreducible k-points. The sums over the Fermi surface are at 300 K, without spin–orbit coupling. The plasma frequency is Drude's, unscreened. All electrons are taken to have one mean free path λ, which isn't calculated. Correlations that make electrons heavier are left out."], "values": {"plasma_frequency_eV": 3.94, "rms_fermi_velocity_1e5_m_per_s": 4.79, "resistivity_times_mean_free_path_1e-16_ohm_m2": 16.7, "lowest_plasma_frequency_eV": 2.72, "highest_plasma_frequency_eV": 5.63, "resistivity_times_mean_free_path_along_best_axis_1e-16_ohm_m2": 8.08, "resistivity_times_mean_free_path_along_worst_axis_1e-16_ohm_m2": 35.9}, "structure": {"cell": {"a": 7.278, "c": 3.915}, "sites": [["Y", "3f", 0.3971, 0, 0], ["Au", "2d", "1/3", "2/3", 0.5], ["Al", "3g", 0.77, 0, 0.5]], "relaxed_in": "r²SCAN", "starting_structure": "a guess, made by putting other elements into a known structure and scaling its cell"}, "ground_state": {"method": "r²SCAN", "program": "dft", "energy_above_hull_meV_per_atom": 132, "magnetic_order": "none"}, "notes_on_the_results": {"notes": ["The plasma frequency is 2.72 eV in the ab plane and 5.63 along c, with a root mean square of 3.94. On their own k-mesh, these sums have 0.58 states per eV and atom at the Fermi level.", "The resistivity times λ is 35.9 × 10⁻¹⁶ Ω m² in the ab plane and 8.08 along c, with a harmonic mean of 16.7."]}, "run_times": {"this_property": ["r²SCAN single point with band energies, 2 runs (8 atoms, 360 k-points): 29 s (bands at 56 k-points) and 34 s (bands at 108 k-points) on 4 vCPUs (AMD EPYC).", "r²SCAN single point with band energies, 5 runs (8 atoms, 360 k-points): from 9 s (bands at 629 k-points) to 34 s (bands at 320 k-points) on 16 vCPUs, summing to 88 s.", "BoltzTraP2, band interpolation and Boltzmann transport, 4 runs (8 atoms): from 6 s (7 bands, 56 irreducible k-points) to 10 s (8 bands, 629 irreducible k-points) on 4 vCPUs (Intel Xeon), summing to 29 s.", "Together these used 30 vCPU-minutes."]}}